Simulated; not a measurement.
{"formula": "Sc2Ti", "space_group": "C2/m", "property": "orbital make-up of the electronic states", "method": {"name": "r²SCAN, with Löwdin's projections of the states", "program": "our DFT code", "known_error": "In our tests on 61 crystals, our DFT code and VASP agreed within 0.05 eV on a centre and 1 point on a share nine times in ten, but another choice of orbitals often changes a share by 10 to 60% of itself, and typically moves a centre by 0.1 eV, or by 0.3 for an early metal's d and 0.7 for a metal's p."}, "notes": ["Our DFT code projects the states on free atoms' orbitals, made orthogonal by Löwdin's method, and our own script averages over energy, so counts and shares are approximate.", "A shell's centre is the mean energy of the middle 80% of its filled states, over all its element's atoms, and its marks are the means around their 10% and 90% points. Its count includes its share of the bonds, so a formally empty shell has one too.", "Energies are from the Fermi level, and states are counted down to −17 eV. A shell may have gaps between its marks, so its centre is a mean and needn't be a level. Weight in a distant band can pull a mark far out, and the centre too.", "Densities of states are of both spins, and are converged to about 5%, except beside narrow peaks and in dips. Those at the Fermi level are averaged over about 0.1 eV, so beside a steep edge they take in its tail.", "The rest of the states lies in shells that aren't named, such as most elements' outer s, or in no orbital, as between the atoms. Most metals' empty p shells aren't projected on, so their neighbours' counts and shares take in part of that weight.", "The d shell of Sc is wide enough to take in part of the neighbours' states, so its weight in the filled states and at the Fermi level can be too high.", "The remaining notes are on the crystal's structure and ground state.", "r²SCAN can give a metal moments that are too large, or that the real one lacks, and can choose the wrong order."], "caution": "The crystal's structure or ground state is in some doubt; see the notes after the results.", "values": {"filled_shells": {"Sc 3d": {"electrons_per_atom": 1.9, "centre_eV": -0.95, "lower_mark_eV": -2.1, "upper_mark_eV": -0.2}, "Ti 3d": {"electrons_per_atom": 2.9, "centre_eV": -0.85, "lower_mark_eV": -1.8, "upper_mark_eV": -0.3}}, "states_at_the_fermi_level_per_eV_per_atom": 0.65, "mean_states_per_eV_per_atom_in_ranges_from_the_fermi_level": {"−1.5 to 0 eV": 1.39, "−0.3 to 0 eV": 1.03, "0 to 0.3 eV": 0.56, "0 to 1.5 eV": 1.45}, "shares_at_the_fermi_level_percent": {"Sc 3d": 54, "Ti 3d": 29, "the rest": 17}, "states_at_the_fermi_level_per_eV_per_atom_of_its_element": {"Sc 3d": 0.52, "Ti 3d": 0.57}}, "structure": {"cell": {"a": 11.616, "b": 3.199, "c": 7.435, "beta": 103.93}, "sites": [["Sc", "4i", 0.1332, 0, 0.0278], ["Sc", "4i", 0.1837, 0, 0.6361], ["Ti", "4i", 0.4707, 0, 0.6884]], "relaxed_in": "r²SCAN", "starting_structure": "a guess, made by putting other elements into another crystal's structure, and relaxing or resizing it with learned potentials"}, "ground_state": {"method": "r²SCAN", "program": "our DFT code", "energy_above_hull_meV_per_atom": 64, "magnetic_order": "antiferromagnetic"}, "notes_on_the_results": {"notes": ["Within 1.5 eV of the Fermi level the density of states, per eV and atom and averaged over about 0.1 eV, is highest (2.24) at −0.55 eV. It stays above half of that from −1.13 to −0.33 eV. Within 1.5 eV of the Fermi level it is lowest (0.52) at +0.10 eV.", "The remaining notes are on the crystal's structure and ground state.", "In its magnetic order, a distortion strains the crystal by up to 0.5% and shifts atoms by up to 0.02 Å, which is averaged out in the structure that is given."]}, "run_times": {"this_property": ["Our DFT code, r²SCAN single point with density of states (12 atoms, 210 k-points, 1,188-point k-mesh for the density of states, spin-polarised): 3.3 min on 16 vCPUs (AMD EPYC)."]}}